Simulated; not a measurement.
{"film": "amorphous Ga–Zn oxide (Ga:Zn = 2:1)", "defect": "one Cl in place of an O", "series": "Cl atoms in place of O in amorphous Ga–Zn oxide (Ga:Zn = 2:1), from site to site", "method": "Plane-wave PAW DFT in our DFT code, at the one k-point (¼, ¼, ¼) and at the film's own fixed lattice. r²SCAN found the structures, with the middle of a smooth cutoff at 330 eV in the searches and then at 540 eV. HSE06, DD-PBE0 and HISS are single points at those structures, at 510 eV. DD-PBE0 has 1/ε∞ = 0.313 of exact exchange, by the film's calculated ε∞, and HISS is a double range-separated hybrid. An even number of electrons was relaxed without spin, and then tested for a lower magnetic state in r²SCAN, but not in the hybrids. \"HSE06, relaxed\" is no single point, but has each structure converged again in HSE06. At each charge DFT relaxed starting structures about the site. Where a first round of those gave a form of the wanted sort, with an even number of electrons, a learned potential proposed more. The lowest form of that sort was taken, which needn't be the lowest in the cell. Where hops were searched, it then settled, step by step, into any lower minimum that it reaches with its charge kept, either over less than 0.2 eV or, if that minimum is no hop away, by a way no higher than its lowest hop. The film wasn't annealed about it. At +1 it's the ion Cl⁻ at the chosen O's site, or within 2.5 Å of it. At −1, r²SCAN searched for a form that traps two further electrons on metals, of which one lies within 4.2 Å of that site or of the ion. Where there is none, or the level (+1/−1) lies over the conduction edge, it's a shallow donor as far as this search shows, and any such trap is at most metastable. Its starts had the ion at or beside its site, so that form and level are for an ion that has had no time to diffuse away. Parting into a neutral vacancy and a distant ion is often lower, and is estimated apart, where both were calculated. That adds the vacancy's formation energy to that of the added ion that is its cell's lowest in r²SCAN, with no interaction or barrier. Charge 0 wasn't searched, since all three traps of one electron that we tested gave it to the band in a larger cell. A hop moves the defect by over 1.5 Å, or changes which anions are bonded to each other. It keeps its charge all the way, and in r²SCAN has a barrier back of at least 0.15 eV. Ways on which the charge leaves for a band weren't aimed at, and don't count. A move of under 2.5 Å counts only if the ion both loses a metal and gains one. Changing places with an O was hardly searched. A hop may only cross the void that it's in, and leaving that can take several times as much, so the lowest doesn't show how mobile it is. Its hops were aimed at places between the film's atoms. Most leave its own site vacant, though an O may move in. Those by way of a second vacancy, which may be far lower, weren't searched. A hop's barrier is r²SCAN's highest saddle over the start, with no zero-point energy or correction for images. Where it has several, those within 0.1 eV of that one were tested too, and some lower ones, as where its prefactor is large. Its rate adds the waiting time over any of them that lengthens the wait by a quarter or more in some method. An untested one may still be the slowest. A rate is along that one way, and counts no time in any minimum but the start. A hop's end may fall further. A single hop may be undone, so these aren't the activation energies of diffusion. Climbing-image nudged elastic bands (NEBs) ran towards the likeliest neighbouring minima. A saddle was sought at each hump, and any that converged was relaxed down both sides, until saddles, or NEBs with no hump, joined the two ends, or a few rounds had run. The lowest hops found are given, with each sort of end in turn. Rates are from harmonic transition-state theory with quantum modes and no thermal expansion, times Skodje and Truhlar's tunnelling factor for a parabolic barrier. A prefactor is one saddle's rate divided by exp(−barrier/kT), so it includes the zero-point energy, which the barrier leaves out. Every method's rate has r²SCAN's prefactor, in which any other mode within 15 cm⁻¹ of zero counts as 15. The modes are the whole cell's, at the lower cutoff. Structures and charges are r²SCAN's. A way that was still unjoined after a few rounds of NEBs was dropped, unless those put it under every joined hop, in which case more were run. In, Ga and Zn count as bonded to O, F or N within 2.65, 2.35 and 2.5 Å, and to Cl within 0.35 more. Two anions are bonded within 2.1 Å, or 2.3 with Cl. A metal's count of O leaves out an added O₂. Its bond to O is broken or made if it passes that length by 0.15 Å on both sides.", "film's_making": "The film is modelled by 8 cubic, periodic and stoichiometric cells of 168 atoms, with no surface and no hydrogen of their own. A learned potential cooled each from a melt, at 10 K/ps from 1,900 to 700 K, at no pressure. r²SCAN relaxed the cells to zero pressure, though a cube keeps a shear stress of about 1 GPa, and aged them: it put a vacancy (neutral, and +2) or a proton at each O, or a hydride beside each metal atom, relaxed, undid that and relaxed again, and kept any form that was over 0.04 eV lower with no O–O or metal–metal bond. A wider search can still find lower ones. A sputtered or ALD film isn't made so, and its structure may differ.", "known_errors": "At 14 sites of seven such defects in two compositions, r²SCAN's search was repeated with about twice the starts and paths. Two, of F and Cl in an O's place, found lower starts and hadn't ended. Of the others' 14 lowest barriers, eight stayed within 0.05 eV, and six fell, by 3 to 23%, so a lower hop is often missed. Converged again in cells four times as large, in r²SCAN at the lower cutoff, 13 barriers moved by 0.06 eV (root mean square; 4% of their mean), and one of them by about 20%. Another, which moves 26 atoms, didn't converge there. At the same structures, 94 r²SCAN barriers, none of them O₂'s, differed in VASP by 0.05 eV (root mean square; 4% of their mean), and the oxide ion's by 9%. Against the RPA at the same structures, 131 barriers of F, Cl, N₂ and the oxide ion differed by 8% in r²SCAN, 4% in HSE06, 5% in DD-PBE0 and 14% in HISS (root mean squares, over their mean of 1.3 eV). These defects' prefactors weren't tested, and nor was the harmonic approximation.", "lab_check": "We know of no measured barrier or rate that is surely this defect's, so these values are unchecked.", "cell": {"atoms": "Ga48 Zn24 O96", "side_Å": 12.77, "film's_density_g/cm³": 5.08}, "site": "cell 2, site 156 (Ga3), an O that was chosen at random, apart from its cell's others", "charges": [{"charge": "+1", "start": {"it_is": "a chloride ion", "its_anions": [{"atom": "Cl", "its_metals_(and_how_many_O_each_has)": "Ga at 2.31 Å (4 O), Zn at 2.54 Å (4 O), Ga at 2.69 Å (4 O)", "Bader_charge_e": -0.66}]}, "search": "18 relaxations at neighbouring places, 15 NEBs and 15 saddles, some of which may be the same", "hops": [{"hop": "Cl moves to another place", "its_move_Å": 3.68, "its_metals": {"kept": "Ga", "lost": "GaZn", "gained": "GaZn"}, "from_its_site_at_the_start_and_the_end_Å": [0.6, 3.6], "an_O_ends_within_1_Å_of_where_it_was": false, "saddles_on_the_way": 3, "film's_change": {"furthest_move": "Cl by 3.68 Å", "move_over_0.5_Å": "1 Cl, 4 Ga, 8 O and 2 Zn", "bonds_broken": "3 Ga–O and 2 Zn–O", "bonds_made": "8 Ga–O and 2 Zn–O"}, "saddle": {"its_unstable_mode_moves_most": "Cl", "its_anions": [{"atom": "Cl", "its_metals_(and_how_many_O_each_has)": "Ga at 2.24 Å (3 O)", "Bader_charge_e": -0.65}], "atoms_within_3.5_Å_of_the_moving_Cl_xyz": "Cl 0.00 0.00 0.00; Ga -0.54 -1.41 -1.65; O -1.56 -0.35 2.29; O -0.29 2.77 -0.56; Ga -0.68 1.75 -2.14; O -0.35 -0.03 -2.86; O 0.68 -2.63 -0.98; Ga -0.49 1.15 2.72; O 0.90 2.10 2.11; Ga 2.34 -1.75 -1.20; Zn 1.57 2.77 0.22; O -1.47 -2.68 1.00; Ga -0.47 -2.10 2.49; O 0.90 -0.97 3.05", "imaginary_wavenumber_cm⁻¹": 60}, "end": {"it_is": "a chloride ion", "its_anions": [{"atom": "Cl", "its_metals_(and_how_many_O_each_has)": "Ga at 2.25 Å (3 O), Zn at 2.58 Å (4 O), Ga at 2.61 Å (5 O)", "Bader_charge_e": -0.63}]}, "end_over_the_start_eV": {"r²SCAN": 0.81, "HSE06": 0.93, "DD-PBE0": 1.0, "HISS": 1.29, "HSE06, relaxed": 0.94}, "barrier_eV": {"r²SCAN": 1.69, "HSE06": 1.85, "DD-PBE0": 1.96, "HISS": 2.3, "HSE06, relaxed": 1.86}, "barrier's_range_across_methods": {"eV": 0.62, "percent_of_their_mean": 32}, "zero-point_change_eV": -0.07, "rates": {"100 °C": {"prefactor_THz": 11.0, "log10_of_the_rate_per_second": {"r²SCAN": -9.8, "HSE06": -12.0, "DD-PBE0": -13.4, "HISS": -18.1, "HSE06, relaxed": -12.1}, "range_in_decades": 8.3}, "250 °C": {"prefactor_THz": 7.0, "log10_of_the_rate_per_second": {"r²SCAN": -3.4, "HSE06": -5.0, "DD-PBE0": -6.0, "HISS": -9.4, "HSE06, relaxed": -5.1}, "range_in_decades": 5.9}, "400 °C": {"prefactor_THz": 5.7, "log10_of_the_rate_per_second": {"r²SCAN": 0.1, "HSE06": -1.1, "DD-PBE0": -1.9, "HISS": -4.5, "HSE06, relaxed": -1.2}, "range_in_decades": 4.6}}, "notes": ["Much of the cell rearranges on the way, so its barrier and prefactor may depend strongly on the cell's size."]}], "barriers_of_the_other_hops_that_were_found,_in_r²SCAN_at_the_lower_cutoff_eV": [1.84, 2.78, 3.51]}], "note_on_the_runs": "A run of rough relaxations has up to four, with the time of all and the steps of the longest.", "run_times": ["rough r²SCAN relaxations of a search, in our DFT code, 5 runs (168 atoms): 339 to 1,351 s each on 4 vCPUs (AMD EPYC, Intel Xeon).", "rough r²SCAN bands, with their saddles and descents, in our DFT code, 15 runs (168 atoms): 341 to 3,492 s each on 4 vCPUs (AMD EPYC, AMD EPYC 9755, Intel Xeon).", "r²SCAN saddle search and single point, in our DFT code (168 atoms): 299 s on 8 vCPUs (AMD EPYC 9755).", "single points in HSE06, DD-PBE0, HISS, with the search for lower states, in our DFT code, 2 runs (168 atoms): 38 to 47 s each on one H100.", "HSE06 saddle search and single point, in our DFT code (168 atoms): 27 s on one H100.", "r²SCAN relaxation and single point, in our DFT code (168 atoms): 265 s on 8 vCPUs (AMD EPYC 9755).", "HSE06 relaxation and single point, in our DFT code (168 atoms): 21 s on one H100.", "the whole cell's rough r²SCAN force constants, by finite differences, in our DFT code, 2 runs (168 atoms): 170 to 206 s each on one H100."]}